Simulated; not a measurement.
{"material": "F-43m LiAlGe(110) on Imma Zn₂SnO₄(010) [spinel (110)]", "family": "junctions of semiconductors and insulators", "design": {"substrate": "Zn2SnO4", "film": "LiAlGe", "fit": 1}, "method": "One abrupt interface between two stoichiometric slabs in vacuum, at 0 K, with the film strained to the substrate. Indices are on the axes of each space group's standard setting. Each crystal was relaxed beforehand in r²SCAN+rVV10 in VASP. The learned potential PET-MAD ranked its faces and endings, and with D3 chose the arrangement, and but for magnetic metals and some other magnets set the film's thinning and inner displacements and each slab's far face, which DFT holds as they are. r²SCAN+rVV10 in our DFT code (PAW, 480 eV, dipole correction) relaxed up to 6 Å on each side of the interface, and the same atoms of each slab alone, for up to three pairs of endings. The values are those of the pair with the highest work of separation less the cost of its two cuts, which is the potential's less what the bare slabs gain in DFT. Band edges are those of the unstrained bulk crystals in HSE06, plus any spin–orbit shift from r²SCAN in VASP, lined up by the atoms' potentials in each slab's middle, and followed to the interface along any field there.", "check_against_measurements": {"summary": "The valence offsets were compared with published measurements on 103 pairs, whatever face was measured, and the conduction offsets on 40, many of them derived from measured gaps. They were 0.91 and 0.93 eV off (root mean square). Half of the valence offsets were within 0.38 eV, but 19 missed by over 1 eV, and the worst by 3.9 eV. Sorted afterwards, those with a face that is said to be made neutral by a partly filled plane, or with a warning of a field, did no better than predicting no change, and those with a gap of over 6 eV were about 1.2 eV off. The work and the dipole are unchecked. About a fifth of the library was added after this comparison: most of its magnets, ordered alloys and semimetals, every crystal of over 24 atoms, and those with Pr, Nd or a noble gas.", "properties": {"valence offset": {"bar": "missed, with a mean error in a change of 0.92 eV, against a bar of 0.35 and 1.76 for predicting no change", "least_change_taken_as_resolved": "0.95 eV"}, "conduction offset": {"bar": "missed, with a mean error in a change of 0.70 eV, against a bar of 0.35 and 1.42 for predicting no change", "least_change_taken_as_resolved": "0.95 eV"}}}, "known_limit": "Our DFT code often warns that a k-mesh, which is shifted off Γ, lacks the crystal's symmetry. For 107 bulk crystals with that warning, the HSE06 gaps were within 0.1 eV of VASP's. Its effect on the slabs is untested.", "warnings": ["Zn₂SnO₄ is a small ordered cell, which stands for a crystal whose mixed atoms are usually disordered. Its gap and band edges may differ from a random one's by a few tenths of an eV.", "Nothing tests how far the two crystals would react in time, or whether this interface could be grown. Other faces, endings or oxygen contents can give very different values."], "caution": "Some of these results are doubtful; see the notes after them.", "substrate": {"formula": "Zn2SnO4", "space_group": "Imma", "lattice_lengths_A": [5.984, 6.236, 8.66], "face": "(010)", "cells_in_the_ending": 1, "outer_planes_before_relaxing": "Sn₂O₄, Zn₄O₄ at 1.7 Å", "on_the_relaxed_bare_face": "each element's outermost atom lies at a depth of 0.0 Å for O, 0.2 Å for Sn and 1.5 Å for Zn", "hse06_gap_eV": 2.82, "r2scan_rvv10_gap_without_spin_orbit_coupling_eV": 1.53, "spin_orbit_coupling_included": true, "bare_ionisation_energy_eV": 7.07, "bare_electron_affinity_eV": 4.26}, "film": {"formula": "LiAlGe", "space_group": "F-43m", "lattice_lengths_A": [5.951, 5.951, 5.951], "face": "(110)", "cells_in_the_ending": 1, "outer_planes_before_relaxing": "LiAlGe, LiAlGe at 2.1 Å", "on_the_relaxed_bare_face": "each element's outermost atom lies at a depth of 0.0 Å for Li, 0.2 Å for Ge and 0.8 Å for Al", "note": "The lattice lengths are the unstrained crystal's, and the bare levels the strained film's.", "hse06_gap_eV": 0.32, "r2scan_rvv10_gap_without_spin_orbit_coupling_eV": 0.25, "spin_orbit_coupling_included": true, "bare_ionisation_energy_eV": 3.96, "bare_electron_affinity_eV": 3.63}, "fit": "2 cells of LiAlGe(110) on 1 of Zn₂SnO₄(010), with [001] along [100], in 51.8 Å² and 178 atoms; the film is strained by +2.9% and +0.6% in the plane and −0.3% along its normal", "values": {"valence_offset_eV": 2.96, "conduction_offset_eV": 0.47, "work_of_separation_J_per_m2": 2.77, "shortest_distance_across_A": 1.78, "interface_dipole_eV": -0.16, "alignment": "a broken gap (type III), with the lower conduction edge in Zn₂SnO₄ and the higher valence edge in LiAlGe"}, "standard_errors": {"valence_offset_eV": 0.2, "conduction_offset_eV": 0.2, "interface_dipole_eV": 0.2}, "definitions": {"valence_offset_eV": "The film's valence edge less the substrate's.", "conduction_offset_eV": "The film's conduction edge less the substrate's.", "work_of_separation_J_per_m2": "The energy to part the interface into two relaxed slabs, with the film still strained.", "shortest_distance_across_A": "The shortest distance between an atom of the substrate and one of the film.", "interface_dipole_eV": "How far joining raises the film's levels against the substrate's, from where a common vacuum level puts them.", "standard_errors": "Rough allowances for tied endings, a field in a slab, charge in r²SCAN's bands or a semimetal's gap on the k-mesh. They aren't statistical, and leave out the method's own error."}, "search": ["the learned potential PET-MAD, with D3's dispersion, relaxed 32 placings of 2 pairs of endings, and has a work of separation of 2.82 J/m² for this one", "Zn₂SnO₄ ends, before relaxing and in one cell of its face, in Sn₂O₄, Zn₄O₄ at 1.7 Å", "LiAlGe ends, before relaxing and in one cell of its face, in LiAlGe, LiAlGe at 2.1 Å", "Zn₂SnO₄'s indices are on its ordered cell's axes, and its (010) is the (110) face of its parent spinel"], "other_endings": ["in the same DFT with Zn₂SnO₄ ending in Zn₄O₄, Sn₂O₄ at 1.6 Å, which ranks 0.89 J/m² behind: valence offset +3.01 eV, conduction offset +0.52 eV, dipole −0.17 eV and work of separation 1.88 J/m², with a bare ionisation energy of 7.14 eV for Zn₂SnO₄ and Al–O nearest across (its joined cell's furthest atom, of Zn, moved 0.69 Å; less sure, for a field in a slab and charge in r²SCAN's own bands)"], "bonding": "shortest distance across 1.78 Å (Al–O, the film's atom first); contacts within 1.17 times their covalent radii and 0.7 Å of both atoms' shortest: Al–O 7.7 per nm² at 1.78–1.82 Å, Li–O 5.8 per nm² at 1.94–2.27 Å, Ge–Sn 1.9 per nm² at 2.56 Å", "structure": {"cell_A": [[5.984, 0.0, 0.0], [0.0, 8.66, 0.0], [0.0, 0.0, 60.48]], "symbols": "Zn Zn Zn Zn O O O O O O Sn Sn O O Zn Zn Zn Zn O O O O O O Sn Sn O O Zn Zn Zn Zn O O O O O O Sn Sn O O Zn Zn Zn Zn O O O O O O Sn Sn O O Zn Zn Zn Zn O O O O O O Sn Sn O O Zn Zn Zn Zn O O O O O O Sn Sn O O Zn Zn Zn Zn O O O O O O Sn Sn O O Zn Zn Zn Zn O O O O O O Sn Sn O O Li Al Ge Li Al Ge Li Al Ge Li Al Ge Li Al Ge Li Al Ge Li Al Ge Li Al Ge Li Al Ge Li Al Ge Li Al Ge Li Al Ge Li Al Ge Li Al Ge Li Al Ge Li Al Ge Li Al Ge Li Al Ge Li Al Ge Li Al Ge Li Al Ge Li Al Ge", "substrate_atoms": 112, "positions_from_the_learned_potential_A": [[1.5, 6.5, 7.12], [4.49, 6.49, 7.12], [0.0, 3.57, 7.31], [2.99, 0.75, 7.31], [1.45, 8.42, 6.88], [1.54, 4.57, 6.88], [4.53, 8.42, 6.88], [4.45, 4.57, 6.88], [2.99, 6.36, 8.43], [0.0, 6.63, 8.43], [2.99, 4.29, 8.27], [0.0, 0.03, 8.27], [2.99, 2.26, 8.46], [5.98, 2.07, 8.46], [4.49, 2.16, 9.97], [1.5, 2.16, 9.97], [2.99, 7.51, 10.0], [0.0, 5.48, 10.0], [4.38, 4.27, 9.92], [4.59, 0.06, 9.92], [1.6, 4.27, 9.92], [1.39, 0.06, 9.92], [5.98, 2.04, 11.4], [2.99, 2.29, 11.4], [0.0, 0.0, 11.48], [2.99, 4.33, 11.48], [0.0, 6.62, 11.58], [2.99, 6.37, 11.58], [1.5, 6.49, 13.04], [4.49, 6.49, 13.04], [0.0, 3.11, 13.04], [2.99, 1.22, 13.04], [1.4, 8.65, 13.04], [1.59, 4.34, 13.04], [4.59, 8.65, 13.04], [4.39, 4.34, 13.04], [2.99, 6.37, 14.49], [5.98, 6.62, 14.49], [2.99, 4.33, 14.59], [5.98, 0.0, 14.59], [2.99, 2.29, 14.7], [5.98, 2.04, 14.7], [4.49, 2.16, 16.15], [1.5, 2.16, 16.15], [2.99, 7.44, 16.15], [0.0, 5.55, 16.15], [4.39, 4.32, 16.15], [4.59, 0.01, 16.15], [1.59, 4.32, 16.15], [1.4, 0.01, 16.15], [0.0, 2.04, 17.61], [2.99, 2.29, 17.61], [0.0, 0.0, 17.71], [2.99, 4.33, 17.71], [5.98, 6.62, 17.82], [2.99, 6.37, 17.82], [1.5, 6.49, 19.27], [4.49, 6.49, 19.27], [5.98, 3.11, 19.27], [2.99, 1.22, 19.27], [1.4, 8.65, 19.27], [1.59, 4.34, 19.27], [4.59, 8.65, 19.27], [4.39, 4.34, 19.27], [2.99, 6.37, 20.72], [5.98, 6.62, 20.72], [2.99, 4.33, 20.83], [0.0, 0.0, 20.83], [2.99, 2.29, 20.94], [0.0, 2.04, 20.94], [4.49, 2.16, 22.39], [1.5, 2.16, 22.39], [2.99, 7.44, 22.39], [0.0, 5.55, 22.39], [4.39, 4.32, 22.39], [4.59, 0.01, 22.39], [1.59, 4.32, 22.39], [1.4, 0.01, 22.39], [0.0, 2.04, 23.84], [2.99, 2.29, 23.84], [0.0, 0.0, 23.95], [2.99, 4.33, 23.95], [0.0, 6.62, 24.05], [2.99, 6.37, 24.05], [1.5, 6.49, 25.47], [4.47, 6.49, 25.48], [5.98, 3.16, 25.44], [2.99, 1.23, 25.48], [1.42, 8.65, 25.5], [1.6, 4.35, 25.52], [4.57, 8.65, 25.5], [4.36, 4.35, 25.56], [2.98, 6.4, 27.0], [5.97, 6.62, 26.92], [2.94, 4.38, 27.14], [5.98, 8.64, 27.02], [3.02, 2.29, 27.18], [0.03, 2.02, 27.06], [4.57, 2.24, 28.42], [1.51, 2.22, 28.49], [2.91, 7.45, 28.63], [0.05, 5.41, 28.45], [4.38, 4.28, 28.7], [4.5, 0.06, 28.57], [1.57, 4.25, 28.61], [1.34, 0.05, 28.63], [5.93, 2.07, 29.93], [2.73, 2.35, 30.52], [5.82, 8.61, 30.1], [3.65, 4.29, 30.68], [0.04, 6.54, 30.09], [2.95, 6.56, 30.44], [5.17, 2.18, 53.6], [1.92, 2.19, 52.81], [0.79, 4.35, 53.37], [2.37, 4.35, 51.16], [5.37, 4.35, 51.24], [3.88, 2.18, 51.21], [5.33, 2.18, 49.09], [2.31, 2.18, 49.1], [0.82, 4.35, 49.07], [2.34, 4.35, 47.0], [5.31, 4.35, 47.0], [3.82, 2.18, 47.0], [5.33, 2.18, 44.9], [2.32, 2.18, 44.9], [0.83, 4.35, 44.9], [2.34, 4.35, 42.81], [5.31, 4.35, 42.8], [3.82, 2.18, 42.8], [5.33, 2.18, 40.71], [2.32, 2.18, 40.71], [0.83, 4.35, 40.71], [2.34, 4.35, 38.61], [5.31, 4.35, 38.61], [3.82, 2.18, 38.61], [5.32, 2.18, 36.47], [2.33, 2.19, 36.46], [0.84, 4.35, 36.54], [2.25, 4.34, 34.2], [5.19, 4.36, 34.53], [3.79, 2.2, 34.4], [3.56, 1.36, 31.92], [1.09, 2.39, 31.29], [0.33, 4.43, 32.31], [5.17, 6.51, 53.6], [1.92, 6.52, 52.81], [0.79, 0.02, 53.37], [2.37, 0.02, 51.16], [5.37, 0.02, 51.24], [3.88, 6.51, 51.21], [5.33, 6.51, 49.09], [2.31, 6.51, 49.1], [0.82, 0.02, 49.07], [2.34, 0.02, 47.0], [5.31, 0.02, 47.0], [3.82, 6.51, 47.0], [5.33, 6.51, 44.9], [2.32, 6.51, 44.9], [0.83, 0.02, 44.9], [2.34, 0.02, 42.81], [5.31, 0.02, 42.8], [3.82, 6.51, 42.8], [5.33, 6.51, 40.71], [2.32, 6.51, 40.71], [0.83, 0.02, 40.71], [2.34, 0.02, 38.61], [5.31, 0.02, 38.61], [3.82, 6.51, 38.61], [5.32, 6.52, 36.47], [2.32, 6.5, 36.46], [0.82, 0.02, 36.53], [2.36, 8.65, 34.46], [5.19, 0.02, 34.47], [3.78, 6.5, 34.4], [4.44, 6.68, 31.73], [1.4, 6.43, 31.3], [0.77, 0.08, 32.47]], "relaxed_positions_A": [[1.5, 6.5, 7.12], [4.49, 6.49, 7.12], [0.0, 3.57, 7.31], [2.99, 0.75, 7.31], [1.45, 8.42, 6.88], [1.54, 4.57, 6.88], [4.53, 8.42, 6.88], [4.45, 4.57, 6.88], [2.99, 6.36, 8.43], [0.0, 6.63, 8.43], [2.99, 4.29, 8.27], [0.0, 0.03, 8.27], [2.99, 2.26, 8.46], [5.98, 2.07, 8.46], [4.49, 2.16, 9.97], [1.5, 2.16, 9.97], [2.99, 7.51, 10.0], [0.0, 5.48, 10.0], [4.38, 4.27, 9.92], [4.59, 0.06, 9.92], [1.6, 4.27, 9.92], [1.39, 0.06, 9.92], [5.98, 2.04, 11.4], [2.99, 2.29, 11.4], [0.0, 0.0, 11.48], [2.99, 4.33, 11.48], [0.0, 6.62, 11.58], [2.99, 6.37, 11.58], [1.5, 6.49, 13.04], [4.49, 6.49, 13.04], [0.0, 3.11, 13.04], [2.99, 1.22, 13.04], [1.4, 8.65, 13.04], [1.59, 4.34, 13.04], [4.59, 8.65, 13.04], [4.39, 4.34, 13.04], [2.99, 6.37, 14.49], [5.98, 6.62, 14.49], [2.99, 4.33, 14.59], [5.98, 0.0, 14.59], [2.99, 2.29, 14.7], [5.98, 2.04, 14.7], [4.49, 2.16, 16.15], [1.5, 2.16, 16.15], [2.99, 7.44, 16.15], [0.0, 5.55, 16.15], [4.39, 4.32, 16.15], [4.59, 0.01, 16.15], [1.59, 4.32, 16.15], [1.4, 0.01, 16.15], [0.0, 2.04, 17.61], [2.99, 2.29, 17.61], [0.0, 0.0, 17.71], [2.99, 4.33, 17.71], [5.98, 6.62, 17.82], [2.99, 6.37, 17.82], [1.5, 6.49, 19.27], [4.49, 6.49, 19.27], [5.98, 3.11, 19.27], [2.99, 1.22, 19.27], [1.4, 8.65, 19.27], [1.59, 4.34, 19.27], [4.59, 8.65, 19.27], [4.39, 4.34, 19.27], [2.99, 6.37, 20.72], [5.98, 6.62, 20.72], [2.99, 4.33, 20.83], [0.0, 0.0, 20.83], [2.99, 2.29, 20.94], [0.0, 2.04, 20.94], [4.49, 2.16, 22.39], [1.5, 2.16, 22.39], [2.99, 7.44, 22.39], [0.0, 5.55, 22.39], [4.39, 4.32, 22.39], [4.59, 0.01, 22.39], [1.59, 4.32, 22.39], [1.4, 0.01, 22.39], [0.0, 2.04, 23.84], [2.99, 2.29, 23.84], [0.0, 0.0, 23.95], [2.99, 4.33, 23.95], [0.0, 6.62, 24.05], [2.99, 6.37, 24.05], [1.49, 6.49, 25.48], [4.47, 6.49, 25.5], [5.97, 3.16, 25.45], [2.99, 1.22, 25.49], [1.41, 8.64, 25.5], [1.59, 4.35, 25.5], [4.57, 8.65, 25.49], [4.35, 4.35, 25.55], [2.97, 6.4, 26.98], [5.96, 6.62, 26.92], [2.93, 4.37, 27.14], [5.98, 8.65, 27.03], [3.01, 2.29, 27.17], [0.03, 2.02, 27.06], [4.56, 2.25, 28.41], [1.51, 2.21, 28.52], [2.88, 7.45, 28.63], [0.03, 5.41, 28.47], [4.37, 4.28, 28.66], [4.47, 0.05, 28.53], [1.56, 4.25, 28.59], [1.3, 0.04, 28.65], [5.9, 2.08, 29.92], [2.68, 2.33, 30.44], [5.75, 8.61, 30.12], [3.61, 4.27, 30.67], [0.03, 6.54, 30.08], [2.94, 6.54, 30.4], [5.16, 2.17, 53.64], [1.91, 2.18, 52.85], [0.78, 4.34, 53.4], [2.36, 4.35, 51.19], [5.36, 4.34, 51.28], [3.87, 2.18, 51.25], [5.32, 2.18, 49.12], [2.3, 2.18, 49.14], [0.81, 4.34, 49.11], [2.33, 4.34, 47.04], [5.3, 4.34, 47.04], [3.81, 2.18, 47.04], [5.32, 2.18, 44.94], [2.31, 2.18, 44.94], [0.82, 4.34, 44.94], [2.33, 4.34, 42.84], [5.3, 4.34, 42.84], [3.81, 2.18, 42.84], [5.32, 2.18, 40.74], [2.31, 2.18, 40.74], [0.82, 4.34, 40.74], [2.33, 4.34, 38.65], [5.3, 4.34, 38.64], [3.81, 2.18, 38.65], [5.33, 2.18, 36.53], [2.33, 2.18, 36.49], [0.83, 4.34, 36.58], [2.33, 4.34, 34.45], [5.25, 4.35, 34.5], [3.82, 2.19, 34.4], [3.52, 1.33, 31.87], [1.06, 2.38, 31.27], [0.65, 4.46, 32.44], [5.16, 6.5, 53.64], [1.91, 6.51, 52.85], [0.78, 0.01, 53.4], [2.36, 0.02, 51.19], [5.36, 0.01, 51.28], [3.87, 6.51, 51.25], [5.32, 6.51, 49.12], [2.3, 6.51, 49.14], [0.81, 0.01, 49.11], [2.33, 0.01, 47.04], [5.3, 0.01, 47.04], [3.81, 6.51, 47.04], [5.32, 6.51, 44.94], [2.31, 6.51, 44.94], [0.82, 0.01, 44.94], [2.33, 0.01, 42.84], [5.3, 0.01, 42.84], [3.81, 6.51, 42.84], [5.32, 6.51, 40.74], [2.31, 6.51, 40.74], [0.82, 0.01, 40.74], [2.33, 0.01, 38.65], [5.3, 0.01, 38.64], [3.81, 6.51, 38.65], [5.34, 6.51, 36.54], [2.32, 6.5, 36.49], [0.82, 0.01, 36.56], [2.38, 8.66, 34.52], [5.22, 0.01, 34.48], [3.81, 6.5, 34.41], [4.45, 6.64, 31.72], [1.39, 6.48, 31.28], [0.79, 0.09, 32.46]], "largest_force_eV_per_A": 0.073}, "notes_on_the_results": {"warnings": ["The slab of LiAlGe carries a field, by which its levels are put 0.13 eV higher at the interface than in its middle. The values are less sure for that.", "In r²SCAN's narrower gaps the two crystals' bands overlap, so charge that passes between them may make the offsets too small.", "The joined cell has rearranged, moving an atom of Li in LiAlGe by 2.1 Å, and another search could end elsewhere."]}, "run_times": ["structure search with the learned potential PET-MAD and D3 (178 atoms): 612 s on 16 vCPUs (AMD EPYC).", "r²SCAN+rVV10 potentials and edges of a bulk crystal in our DFT code, 2 runs (3 to 14 atoms): 5 to 10 s each on 16 vCPUs (AMD EPYC).", "HSE06 band edges of a bulk crystal in our DFT code, 2 runs (3 to 14 atoms): 5 to 15 s each on 16 vCPUs (AMD EPYC).", "r²SCAN+rVV10 relaxation of a slab in our DFT code, 5 runs (66 to 178 atoms): 58 to 486 s each on 16 vCPUs (AMD EPYC).", "r²SCAN+rVV10 single point of a slab in our DFT code, 5 runs (66 to 178 atoms): 32 to 357 s each on 16 vCPUs (AMD EPYC, Intel Xeon)."]}